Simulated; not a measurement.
{"material": "R-3m PdCoO₂(01-15) on P6₃mc CdSe(10-10)", "family": "metals on semiconductors and insulators", "design": {"substrate": "CdSe", "film": "PdCoO2", "fit": 1}, "method": "One abrupt interface between two stoichiometric slabs in vacuum, at 0 K, with the film strained to the substrate. Indices are on the axes of each space group's standard setting. Each crystal was relaxed beforehand in r²SCAN+rVV10 in VASP. The learned potential PET-MAD ranked its faces and endings, and with D3 chose the arrangement, and but for magnetic metals and some other magnets set the film's thinning and inner displacements and each slab's far face, which DFT holds as they are. r²SCAN+rVV10 in our DFT code (PAW, 480 eV, dipole correction) relaxed up to 6 Å on each side of the interface, and the same atoms of each slab alone, for up to three pairs of endings. The values are those of the pair with the highest work of separation less the cost of its two cuts, which is the potential's less what the bare slabs gain in DFT. Band edges are those of the unstrained bulk crystals in HSE06, plus any spin–orbit shift from r²SCAN in VASP, lined up by the atoms' potentials in each slab's middle, and followed to the interface along any field there.", "check_against_measurements": {"summary": "The barriers were compared with published measurements on 249 pairs, whatever face was measured and with a pair's two barriers related by its measured gap, and were 0.45 eV off for electrons and 0.53 for holes (root mean square), with the largest misses on wide gaps. Their differences between two substrates under one metal beat predicting none, though for electrons only narrowly without the gaps of over 5 eV, but those between two metals on one substrate didn't: they were 0.44 eV off against 0.38, though 70% of those measured at 0.2 eV or more had the right sign. The works were compared with those of 62 pairs, mostly from liquid drops on ceramics or glass and then raised by 28% (the median by which the solid metals' calculated surface energies exceed their liquids' measured surface tensions), and were 0.76 J/m² too high on average, most of all on nitrides, SiC and diamond, and their differences were worse than predicting none (1.04 against 0.54 J/m²). The dipole is unchecked. Where two metals' barriers were calculated to differ by 0.65 eV or more, the measured difference was typically a third of that, so a ranking of metals is the calculation's, and may not hold in real contacts. The 25 electron barriers that were calculated at 0.6 eV or less, with 1.5 eV or more for holes, were 0.5 eV too low on average. About a fifth of the library was added after this comparison: most of its magnets, ordered alloys and semimetals, every crystal of over 24 atoms, and those with Pr, Nd or a noble gas. Eleven electron barriers with those metals, seven of them Cr's, were then 0.77 eV off, or 0.43 without Cr on BN, which was 2.2 eV too low. Three more were stopped unfinished.", "properties": {"electron barrier": {"bar": "missed, with an error in a change of substrate of 0.63 eV, against a bar of 0.40 and 1.31 for predicting no change", "least_change_taken_as_resolved": "0.65 eV"}, "hole barrier": {"bar": "missed, with an error in a change of substrate of 0.80 eV, against a bar of 0.40 and 1.71 for predicting no change", "least_change_taken_as_resolved": "0.8 eV"}}, "failed": {"a barrier's change between two metals on one substrate": "an error of 0.44 eV, against a bar of 0.40 and 0.38 for predicting no change", "work of separation": "an error in a change of 1.04 J/m², against a bar of 0.45 and 0.54 for predicting no change"}}, "known_limit": "Against measurements of liquid metals on crystals with a gap, this method's works of separation did worse than predicting no change. They are those of ideal, clean faces, and can be many times the measured ones, above all on diamond, SiC and nitrides.", "warnings": ["Nothing tests how far the two crystals would react in time, or whether this interface could be grown. Other faces, endings or oxygen contents can give very different values."], "caution": "Some of these results are doubtful; see the notes after them.", "substrate": {"formula": "CdSe", "space_group": "P6_3mc", "lattice_lengths_A": [4.328, 4.328, 7.049], "face": "(10-10)", "cells_in_the_ending": 1, "outer_planes_before_relaxing": "CdSe, CdSe at 1.2 Å", "on_the_relaxed_bare_face": "each element's outermost atom lies at a depth of 0.0 Å for Se and 0.8 Å for Cd", "hse06_gap_eV": 1.46, "r2scan_rvv10_gap_without_spin_orbit_coupling_eV": 1.08, "spin_orbit_coupling_included": true, "bare_ionisation_energy_eV": 6.23, "bare_electron_affinity_eV": 4.77}, "film": {"formula": "PdCoO2", "space_group": "R-3m", "lattice_lengths_A": [2.817, 2.817, 17.74], "face": "(01-15)", "cells_in_the_ending": 1, "outer_planes_before_relaxing": "Pd, CoO₂ at 1.0 Å, Pd at 2.0 Å, CoO₂ at 3.0 Å", "on_the_relaxed_bare_face": "each element's outermost atom lies at a depth of 0.0 Å for Pd, 0.7 Å for O and 0.9 Å for Co", "note": "The lattice lengths are the unstrained crystal's, and the bare levels the strained film's.", "bare_work_function_eV": 4.26}, "fit": "3 cells of PdCoO₂(01-15) on 2 of CdSe(10-10), with [31-4-1] along [1-21-3], in 61.0 Å² and 120 atoms; the film is strained by +2.4% and −1.8% in the plane and +0.1% along its normal", "values": {"electron_barrier_eV": -0.15, "hole_barrier_eV": 1.61, "work_of_separation_J_per_m2": 1.4, "shortest_distance_across_A": 2.26, "interface_dipole_eV": -0.36}, "standard_errors": {"electron_barrier_eV": 0.2, "hole_barrier_eV": 0.2, "interface_dipole_eV": 0.2}, "definitions": {"electron_barrier_eV": "The substrate's conduction edge less the Fermi level.", "hole_barrier_eV": "The Fermi level less the substrate's valence edge.", "work_of_separation_J_per_m2": "The energy to part the interface into two relaxed slabs, with the film still strained.", "shortest_distance_across_A": "The shortest distance between an atom of the substrate and one of the film.", "interface_dipole_eV": "How far joining raises the film's levels against the substrate's, from where a common vacuum level puts them.", "standard_errors": "Rough allowances for tied endings, a field in a slab, charge in r²SCAN's bands or a semimetal's gap on the k-mesh. They aren't statistical, and leave out the method's own error."}, "search": ["the learned potential PET-MAD, with D3's dispersion, relaxed 32 placings of 2 pairs of endings, and has a work of separation of 1.41 J/m² for this one", "CdSe ends, before relaxing and in one cell of its face, in CdSe, CdSe at 1.2 Å", "PdCoO₂ ends, before relaxing and in one cell of its face, in Pd, CoO₂ at 1.0 Å, Pd at 2.0 Å, CoO₂ at 3.0 Å"], "other_endings": ["in the same DFT with PdCoO₂ ending in CoO₂, Pd at 1.1 Å, CoO₂ at 2.1 Å, which ranks 0.43 J/m² behind: electron barrier 1.26 eV, hole barrier 0.20 eV, dipole −0.30 eV and work of separation 0.97 J/m², with a bare work function of 5.72 eV for PdCoO₂ and O–Cd nearest across (its joined cell's furthest atom, of Se, moved 1.09 Å)"], "bonding": "shortest distance across 2.26 Å (O–Cd, the film's atom first); contacts within 1.17 times their covalent radii and 0.7 Å of both atoms' shortest: O–Cd 3.3 per nm² at 2.26–2.27 Å, Co–Se 3.3 per nm² at 2.52–2.53 Å, Pd–Se 8.2 per nm² at 2.57–3.02 Å, Pd–Cd 11.5 per nm² at 2.61–3.17 Å", "structure": {"cell_A": [[4.328, 7.049, 0.0], [-4.328, 7.049, 0.0], [0.0, 0.0, 46.08]], "symbols": "Cd Se Cd Se Cd Se Cd Se Cd Se Cd Se Cd Se Cd Se Cd Se Cd Se Cd Se Cd Se Cd Se Cd Se Cd Se Cd Se Cd Se Cd Se Cd Se Cd Se Cd Se Cd Se Cd Se Cd Se O Co O Pd O Co O Pd O Co O Pd O Co O Pd O Co O Pd O Co O Pd O Co O Pd O Co O Pd O Co O Pd O Co O Pd O Co O Pd O Co O Pd O Co O Pd O Co O Pd O Co O Pd O Co O Pd O Co O Pd O Co O Pd", "substrate_atoms": 48, "positions_from_the_learned_potential_A": [[2.17, 6.54, 7.6], [2.16, 4.15, 6.77], [0.0, 3.52, 8.12], [0.0, 0.8, 8.23], [0.0, 14.05, 10.75], [-0.0, 11.4, 10.67], [-2.16, 10.57, 11.95], [-2.16, 7.92, 11.95], [2.16, 7.05, 14.45], [2.16, 4.39, 14.45], [0.0, 3.52, 15.7], [0.0, 0.87, 15.7], [-0.0, 14.1, 18.19], [-0.0, 11.44, 18.19], [-2.16, 10.57, 19.44], [-2.16, 7.92, 19.44], [2.16, 7.05, 21.94], [2.16, 4.39, 21.94], [0.0, 3.37, 23.02], [0.0, 0.76, 23.24], [-4.29, 7.07, 25.78], [0.02, 11.41, 26.06], [1.96, 3.36, 26.99], [-1.94, 7.87, 26.65], [-2.16, 6.54, 7.6], [-2.16, 4.15, 6.77], [0.0, 10.57, 8.12], [0.0, 7.85, 8.23], [0.0, 7.0, 10.75], [-0.0, 4.35, 10.67], [2.16, 10.57, 11.95], [2.16, 7.92, 11.95], [-2.16, 7.05, 14.45], [-2.16, 4.39, 14.45], [0.0, 10.57, 15.7], [0.0, 7.92, 15.7], [-0.0, 7.05, 18.19], [-0.0, 4.39, 18.19], [2.16, 10.57, 19.44], [2.16, 7.92, 19.44], [-2.16, 7.05, 21.94], [-2.16, 4.39, 21.94], [-0.0, 10.77, 23.35], [0.0, 8.11, 22.97], [0.01, 6.92, 25.23], [-0.0, 4.32, 25.56], [-1.95, 3.31, 26.98], [1.99, 7.82, 26.65], [2.92, 7.4, 39.31], [1.47, 8.55, 39.1], [1.47, 2.72, 39.05], [2.92, 5.86, 38.13], [1.47, 8.77, 37.29], [1.47, 2.94, 37.2], [-1.41, 11.21, 37.06], [1.48, 7.14, 36.15], [1.47, 3.06, 35.29], [-1.41, 11.32, 35.17], [1.48, 5.5, 35.03], [2.92, 8.47, 34.16], [-1.41, 11.44, 33.28], [1.47, 5.62, 33.15], [2.91, 6.83, 33.04], [-1.4, 9.82, 32.12], [1.47, 5.74, 31.27], [2.91, 6.95, 31.16], [1.46, 8.19, 30.98], [1.48, 4.1, 30.14], [2.93, 7.09, 29.34], [1.47, 8.27, 29.09], [-1.4, 2.47, 29.01], [3.05, 5.55, 28.0], [-2.86, 7.4, 39.31], [0.03, 1.5, 39.1], [0.03, 9.77, 39.05], [-2.85, 5.86, 38.13], [0.03, 1.72, 37.29], [0.03, 9.98, 37.2], [1.47, 11.21, 37.06], [0.03, 0.09, 36.15], [0.03, 10.11, 35.29], [1.47, 11.32, 35.17], [0.03, 12.55, 35.03], [-2.85, 8.47, 34.16], [1.48, 11.44, 33.28], [0.03, 12.66, 33.15], [-2.85, 6.83, 33.04], [1.46, 9.82, 32.12], [0.03, 12.76, 31.26], [-2.85, 6.95, 31.16], [0.03, 1.12, 31.06], [0.03, 11.09, 30.06], [-2.87, 7.09, 29.33], [0.03, 1.29, 29.23], [1.46, 2.47, 29.02], [-2.95, 5.53, 28.01], [0.03, 7.4, 39.31], [-1.41, 8.55, 39.1], [-1.41, 2.72, 39.05], [0.03, 5.86, 38.13], [-1.41, 8.77, 37.29], [-1.41, 2.94, 37.2], [0.03, 4.16, 37.06], [-1.41, 7.14, 36.15], [-1.41, 3.06, 35.29], [0.03, 4.27, 35.17], [-1.41, 5.5, 35.03], [0.03, 8.47, 34.16], [0.03, 4.4, 33.29], [-1.41, 5.62, 33.15], [0.03, 6.84, 33.01], [0.03, 2.77, 32.16], [-1.41, 5.74, 31.27], [0.03, 6.96, 31.12], [-1.4, 8.19, 30.98], [-1.42, 4.1, 30.14], [0.03, 7.03, 29.25], [-1.42, 8.28, 29.09], [0.03, 9.48, 28.91], [0.02, 5.4, 27.96]], "relaxed_positions_A": [[2.17, 6.54, 7.6], [2.16, 4.15, 6.77], [0.0, 3.52, 8.12], [0.0, 0.8, 8.23], [0.0, 14.05, 10.75], [-0.0, 11.4, 10.67], [-2.16, 10.57, 11.95], [-2.16, 7.92, 11.95], [2.16, 7.05, 14.45], [2.16, 4.39, 14.45], [0.0, 3.52, 15.7], [0.0, 0.87, 15.7], [0.0, 14.1, 18.19], [0.0, 11.44, 18.19], [-2.16, 10.57, 19.44], [-2.16, 7.92, 19.44], [2.16, 7.05, 21.94], [2.16, 4.39, 21.94], [0.0, 3.32, 23.01], [0.0, 0.72, 23.28], [-4.29, 7.08, 25.91], [0.02, 11.41, 26.11], [1.85, 3.4, 27.0], [-1.91, 7.98, 26.62], [-2.16, 6.54, 7.6], [-2.16, 4.15, 6.77], [0.0, 10.57, 8.12], [0.0, 7.85, 8.23], [0.0, 7.0, 10.75], [-0.0, 4.35, 10.67], [2.16, 10.57, 11.95], [2.16, 7.92, 11.95], [-2.16, 7.05, 14.45], [-2.16, 4.39, 14.45], [0.0, 10.57, 15.7], [0.0, 7.92, 15.7], [0.0, 7.05, 18.19], [0.0, 4.39, 18.19], [2.16, 10.57, 19.44], [2.16, 7.92, 19.44], [-2.16, 7.05, 21.94], [-2.16, 4.39, 21.94], [-0.0, 10.82, 23.41], [0.0, 8.19, 22.86], [0.02, 7.06, 25.17], [-0.01, 4.45, 25.45], [-1.85, 3.36, 26.99], [1.97, 7.93, 26.62], [2.91, 7.4, 39.29], [1.47, 8.54, 39.08], [1.47, 2.72, 39.03], [2.91, 5.85, 38.11], [1.47, 8.76, 37.27], [1.47, 2.93, 37.18], [-1.42, 11.2, 37.04], [1.47, 7.13, 36.13], [1.47, 3.05, 35.27], [-1.42, 11.32, 35.15], [1.47, 5.49, 35.01], [2.91, 8.47, 34.14], [-1.42, 11.43, 33.26], [1.47, 5.61, 33.13], [2.91, 6.83, 33.02], [-1.4, 9.81, 32.11], [1.47, 5.73, 31.25], [2.91, 6.95, 31.15], [1.45, 8.18, 30.97], [1.47, 4.08, 30.13], [2.92, 7.07, 29.31], [1.47, 8.27, 29.08], [-1.39, 2.45, 29.01], [3.04, 5.51, 28.0], [-2.86, 7.4, 39.29], [0.02, 1.49, 39.08], [0.02, 9.76, 39.03], [-2.86, 5.85, 38.11], [0.03, 1.72, 37.27], [0.02, 9.98, 37.18], [1.47, 11.2, 37.04], [0.03, 0.08, 36.13], [0.03, 10.1, 35.27], [1.47, 11.32, 35.15], [0.03, 12.54, 35.01], [-2.86, 8.47, 34.14], [1.47, 11.43, 33.26], [0.03, 12.65, 33.13], [-2.86, 6.83, 33.02], [1.46, 9.81, 32.11], [0.03, 12.75, 31.24], [-2.85, 6.95, 31.14], [0.03, 1.11, 31.04], [0.03, 11.07, 30.08], [-2.86, 7.07, 29.31], [0.03, 1.27, 29.21], [1.44, 2.45, 29.02], [-2.96, 5.5, 28.0], [0.02, 7.4, 39.29], [-1.42, 8.54, 39.08], [-1.42, 2.72, 39.03], [0.03, 5.85, 38.11], [-1.42, 8.76, 37.27], [-1.42, 2.93, 37.18], [0.03, 4.16, 37.04], [-1.42, 7.13, 36.13], [-1.42, 3.05, 35.27], [0.03, 4.27, 35.15], [-1.41, 5.49, 35.01], [0.03, 8.47, 34.14], [0.03, 4.39, 33.26], [-1.41, 5.61, 33.13], [0.03, 6.84, 33.0], [0.03, 2.76, 32.13], [-1.42, 5.73, 31.25], [0.03, 6.95, 31.11], [-1.4, 8.18, 30.97], [-1.42, 4.08, 30.13], [0.02, 7.02, 29.22], [-1.42, 8.27, 29.07], [0.03, 9.48, 28.89], [0.01, 5.4, 27.88]], "largest_force_eV_per_A": 0.034}, "notes_on_the_results": {"warnings": ["The Fermi level has reached r²SCAN's own conduction band, whose carriers hold it back, so the barriers are less sure. The edges are read just behind the relaxed atoms.", "A negative barrier's size isn't reliable, since the edges were corrected after the charge had settled, and the k-mesh misses the band's extremum. It means that there is little or no barrier, and that the other is about the gap."]}, "run_times": ["structure search with the learned potential PET-MAD and D3 (120 atoms): 166 s on 16 vCPUs (Intel Xeon).", "r²SCAN+rVV10 potentials and edges of a bulk crystal in our DFT code (4 atoms): 6 s on 16 vCPUs (AMD EPYC).", "HSE06 band edges of a bulk crystal in our DFT code (4 atoms): 26 s on 16 vCPUs (Intel Xeon).", "r²SCAN+rVV10 relaxation of a slab in our DFT code, 5 runs (48 to 120 atoms): 33 to 313 s each on 16 vCPUs (AMD EPYC).", "r²SCAN+rVV10 single point of a slab in our DFT code, 5 runs (48 to 120 atoms): 57 to 460 s each on 16 vCPUs (AMD EPYC)."]}